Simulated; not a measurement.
{"series": "Single impacts of Ar at 50 eV on bare Si(111), with adatoms and rest atoms (2×2), along the normal", "what_changes": "the aim", "about": "These values are gathered from the members' own records, and the series may have further members that aren't given here. A pair of members is compared in the methods that have both. The methods disagree on it if two put it in opposite orders, each by more than any stated margin, and it's otherwise too close to tell if one is within that margin. Signs are counted likewise. A percentage is null where the mean size is within the margin. Agreement between methods doesn't show that they're right.", "quantities": [{"quantity": "the projectile's greatest depth beneath the host's highest atom, in Å", "methods_and_checks": ["Each value is from one trajectory of a neutral atom into a slab at rest, by Born–Oppenheimer dynamics in VASP in the functional that is named. It hasn't been checked against measurements."], "members": [{"member": "a point 0.1 Å from the highest Si atom", "note": "Its own record lists a doubt.", "r²SCAN": -0.64}, {"member": "point 1 of an evenly scattered sequence", "note": "Its own record lists a doubt.", "r²SCAN": 5.47}]}, {"quantity": "the greatest kinetic energy of any of the slab's atoms, in eV", "methods_and_checks": ["Each value is from one trajectory of a neutral atom into a slab at rest, by Born–Oppenheimer dynamics in VASP in the functional that is named. It hasn't been checked against measurements."], "members": [{"member": "a point 0.1 Å from the highest Si atom", "note": "Its own record lists a doubt.", "r²SCAN": 38.93}, {"member": "point 1 of an evenly scattered sequence", "note": "Its own record lists a doubt.", "r²SCAN": 9.15}]}, {"quantity": "the potential energy at the step with the greatest force on the projectile, in eV", "methods_and_checks": ["Single points in VASP on structures from one r²SCAN trajectory for each member, counted from the slab at rest and the projectile far away. All the methods share those structures, and what an impact leaves is partly chance, so their agreement doesn't make a jump between members a trend. No such energy has been checked against a measurement."], "members": [{"member": "a point 0.1 Å from the highest Si atom", "note": "Its own record lists a doubt.", "r²SCAN": 21.65, "r²SCAN+rVV10": 21.55, "PBEsol": 21.31, "RPBE": 22.34}, {"member": "point 1 of an evenly scattered sequence", "note": "Its own record lists a doubt.", "r²SCAN": 14.89, "r²SCAN+rVV10": 14.72, "PBEsol": 14.07, "RPBE": 15.39}], "agreement": {"margin": 0.2, "all methods": {"on_each_member's_sign": {"agree": 2, "disagree": 0}, "on_each_pair's_order": {"agree": 1, "disagree": 0}}, "r²SCAN+rVV10 against r²SCAN": {"on_each_member's_sign": {"agree": 2, "disagree": 0}, "on_each_pair's_order": {"agree": 1, "disagree": 0}, "mean_difference": -0.135, "mean_absolute_difference_as_percent_of_the_mean_size": 0.7, "mean_absolute_difference_in_changes_between_members_as_percent_of_their_mean_size": 1.0}, "PBEsol against r²SCAN": {"on_each_member's_sign": {"agree": 2, "disagree": 0}, "on_each_pair's_order": {"agree": 1, "disagree": 0}, "mean_difference": -0.58, "mean_absolute_difference_as_percent_of_the_mean_size": 3.2, "mean_absolute_difference_in_changes_between_members_as_percent_of_their_mean_size": 7.1}, "RPBE against r²SCAN": {"on_each_member's_sign": {"agree": 2, "disagree": 0}, "on_each_pair's_order": {"agree": 1, "disagree": 0}, "mean_difference": 0.595, "mean_absolute_difference_as_percent_of_the_mean_size": 3.3, "mean_absolute_difference_in_changes_between_members_as_percent_of_their_mean_size": 2.8}}}]}